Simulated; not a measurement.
{"series": "Wet etching by OH⁻, with 2 further water molecules: Si–NHSiH₃, with NH₂ or F on the centre", "what_changes": "the number of F groups on the centre", "about": "These values are gathered from the members' own records, and the series may have further members that aren't given here. A pair of members is compared in the methods that have both. The methods disagree on it if two put it in opposite orders, each by more than any stated margin, and it's otherwise too close to tell if one is within that margin. Signs are counted likewise. A percentage is null where the mean size is within the margin. Agreement between methods doesn't show that they're right.", "quantities": [{"quantity": "the free-energy barrier at 25 °C, in kJ/mol, as the largest rise from the separate reactants, their complex or an intermediate", "methods_and_checks": ["Each cluster is a free molecule, whose name gives the bond that breaks after a dash, or as atoms 1 and 2 of its SMILES, and one step's rate isn't a film's etch rate. The functionals' values are def2-TZVPD single points by PySCF 2.15.1, in SMD water unless another continuum is named, on B3LYP-D4's structures, which a learned potential proposed, and with B3LYP-D4's vibrations. Any CCSD(T) is Psi4 1.11's DLPNO, with MP2's correction to the basis limit and ωB97M-V's solvation. The separate reactants are the cluster alone, and the etchant with its waters, each at 1 mol/L but for water, which is pure. Every method's barrier is along the path whose top is the lowest found by ωB97M-V, though it may start from a minimum beside that path, and every method's highest free energy is on that same path, which needn't be the lowest by the other methods. These calculations missed their check against measurements. ωB97M-V's barriers are 13 kJ/mol (17%) off on average for molecules in water, and order 49 of 53 clearly different pairs rightly, but its differences are about as far off as the measured ones are large. Against films' etch rates it's 27 kJ/mol (30%) off for Si, Ge and their compounds, and 44 (54%) too low for metals' oxides. It orders only 24 of 35 clear pairs of films rightly, and wrongly makes nitride faster than silica in dilute HF, and Ge slower than Si in H₂O₂.", "Water's own path also runs in such a bath, so a barrier above water's doesn't mean that this etchant slows the step."], "members": [{"member": "Si(NH₂)₂F–NHSiH₃", "note": "Associative.", "ωB97M-V": 49.4, "PBE0-D3(BJ)": 53.8, "r²SCAN-D4": 46.5, "LC-ωPBE-D3(BJ)": 57.3, "CCSD(T)": 53.4, "ωB97M-V in C-PCM": 45.4}, {"member": "SiF₃–NHSiH₃", "note": "Associative.", "ωB97M-V": 63.8, "PBE0-D3(BJ)": 52.2, "r²SCAN-D4": 49.3, "LC-ωPBE-D3(BJ)": 57.9, "CCSD(T)": 64.4, "ωB97M-V in C-PCM": 64.0}], "agreement": {"margin": 4.0, "all methods": {"on_each_member's_sign": {"agree": 2, "disagree": 0}, "on_each_pair's_order": {"agree": 0, "disagree": 0, "too_close_to_tell": 1}}, "PBE0-D3(BJ) against ωB97M-V": {"on_each_member's_sign": {"agree": 2, "disagree": 0}, "on_each_pair's_order": {"agree": 0, "disagree": 0, "too_close_to_tell": 1}, "mean_difference": -3.6, "mean_absolute_difference_as_percent_of_the_mean_size": 14.1, "mean_absolute_difference_in_changes_between_members_as_percent_of_their_mean_size": 111.1}, "r²SCAN-D4 against ωB97M-V": {"on_each_member's_sign": {"agree": 2, "disagree": 0}, "on_each_pair's_order": {"agree": 0, "disagree": 0, "too_close_to_tell": 1}, "mean_difference": -8.7, "mean_absolute_difference_as_percent_of_the_mean_size": 15.4, "mean_absolute_difference_in_changes_between_members_as_percent_of_their_mean_size": 80.6}, "LC-ωPBE-D3(BJ) against ωB97M-V": {"on_each_member's_sign": {"agree": 2, "disagree": 0}, "on_each_pair's_order": {"agree": 0, "disagree": 0, "too_close_to_tell": 1}, "mean_difference": 1.0, "mean_absolute_difference_as_percent_of_the_mean_size": 12.2, "mean_absolute_difference_in_changes_between_members_as_percent_of_their_mean_size": 95.8}, "CCSD(T) against ωB97M-V": {"on_each_member's_sign": {"agree": 2, "disagree": 0}, "on_each_pair's_order": {"agree": 1, "disagree": 0}, "mean_difference": 2.3, "mean_absolute_difference_as_percent_of_the_mean_size": 4.1, "mean_absolute_difference_in_changes_between_members_as_percent_of_their_mean_size": 23.6}, "ωB97M-V in C-PCM against ωB97M-V": {"on_each_member's_sign": {"agree": 2, "disagree": 0}, "on_each_pair's_order": {"agree": 1, "disagree": 0}, "mean_difference": -1.9, "mean_absolute_difference_as_percent_of_the_mean_size": 3.7, "mean_absolute_difference_in_changes_between_members_as_percent_of_their_mean_size": 29.2}}}, {"quantity": "the path's highest free energy above the separate reactants at 25 °C, in kJ/mol", "methods_and_checks": ["Each cluster is a free molecule, whose name gives the bond that breaks after a dash, or as atoms 1 and 2 of its SMILES, and one step's rate isn't a film's etch rate. The functionals' values are def2-TZVPD single points by PySCF 2.15.1, in SMD water unless another continuum is named, on B3LYP-D4's structures, which a learned potential proposed, and with B3LYP-D4's vibrations. Any CCSD(T) is Psi4 1.11's DLPNO, with MP2's correction to the basis limit and ωB97M-V's solvation. The separate reactants are the cluster alone, and the etchant with its waters, each at 1 mol/L but for water, which is pure. Every method's barrier is along the path whose top is the lowest found by ωB97M-V, though it may start from a minimum beside that path, and every method's highest free energy is on that same path, which needn't be the lowest by the other methods. These calculations missed their check against measurements. ωB97M-V's barriers are 13 kJ/mol (17%) off on average for molecules in water, and order 49 of 53 clearly different pairs rightly, but its differences are about as far off as the measured ones are large. Against films' etch rates it's 27 kJ/mol (30%) off for Si, Ge and their compounds, and 44 (54%) too low for metals' oxides. It orders only 24 of 35 clear pairs of films rightly, and wrongly makes nitride faster than silica in dilute HF, and Ge slower than Si in H₂O₂.", "Water's own path also runs in such a bath, so a barrier above water's doesn't mean that this etchant slows the step."], "members": [{"member": "Si(NH₂)₂F–NHSiH₃", "ωB97M-V": 49.4, "PBE0-D3(BJ)": 53.8, "r²SCAN-D4": 46.5, "LC-ωPBE-D3(BJ)": 57.3, "CCSD(T)": 53.4, "ωB97M-V in C-PCM": 45.4}, {"member": "SiF₃–NHSiH₃", "ωB97M-V": 20.7, "PBE0-D3(BJ)": 21.0, "r²SCAN-D4": 15.2, "LC-ωPBE-D3(BJ)": 25.1, "CCSD(T)": 23.2, "ωB97M-V in C-PCM": 12.6}], "agreement": {"margin": 4.0, "all methods": {"on_each_member's_sign": {"agree": 2, "disagree": 0}, "on_each_pair's_order": {"agree": 1, "disagree": 0}}, "PBE0-D3(BJ) against ωB97M-V": {"on_each_member's_sign": {"agree": 2, "disagree": 0}, "on_each_pair's_order": {"agree": 1, "disagree": 0}, "mean_difference": 2.35, "mean_absolute_difference_as_percent_of_the_mean_size": 6.7, "mean_absolute_difference_in_changes_between_members_as_percent_of_their_mean_size": 14.3}, "r²SCAN-D4 against ωB97M-V": {"on_each_member's_sign": {"agree": 2, "disagree": 0}, "on_each_pair's_order": {"agree": 1, "disagree": 0}, "mean_difference": -4.2, "mean_absolute_difference_as_percent_of_the_mean_size": 12.0, "mean_absolute_difference_in_changes_between_members_as_percent_of_their_mean_size": 9.1}, "LC-ωPBE-D3(BJ) against ωB97M-V": {"on_each_member's_sign": {"agree": 2, "disagree": 0}, "on_each_pair's_order": {"agree": 1, "disagree": 0}, "mean_difference": 6.15, "mean_absolute_difference_as_percent_of_the_mean_size": 17.5, "mean_absolute_difference_in_changes_between_members_as_percent_of_their_mean_size": 12.2}, "CCSD(T) against ωB97M-V": {"on_each_member's_sign": {"agree": 2, "disagree": 0}, "on_each_pair's_order": {"agree": 1, "disagree": 0}, "mean_difference": 3.25, "mean_absolute_difference_as_percent_of_the_mean_size": 9.3, "mean_absolute_difference_in_changes_between_members_as_percent_of_their_mean_size": 5.2}, "ωB97M-V in C-PCM against ωB97M-V": {"on_each_member's_sign": {"agree": 2, "disagree": 0}, "on_each_pair's_order": {"agree": 1, "disagree": 0}, "mean_difference": -6.05, "mean_absolute_difference_as_percent_of_the_mean_size": 17.3, "mean_absolute_difference_in_changes_between_members_as_percent_of_their_mean_size": 14.3}}}]}